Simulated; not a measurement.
{"formula": "ZrMnC", "space_group": "P-62m", "property": "magnetic ground state among collinear orders", "method": {"name": "r²SCAN", "program": "dft", "known_error": "On metals of V to Ni other than oxides and halides in our tests, it told rightly whether a magnet has a net moment or is an antiferromagnet in 82 of 96, made strong magnets' net moments 14% too large on average, and gave moments to 13 of 22 that have no magnetic order. Its competing phases and elements may have used any of our builds. Put on one zero, their energies agreed within 0.13 meV per atom in nine of ten, but about one magnetic run in fifty ended in another state."}, "notes": ["The moments are spins alone, and a site's is that within a sphere whose radius is about 0.4 of its atom's shortest bond.", "A label such as C1 counts that element's sites, in the structure's order.", "The polarisation is averaged over about 0.1 eV.", "Moments that are too large can reverse the polarisation's sign, as they do in iron.", "In our tests r²SCAN made most magnetic metals' net moments too large, a few by over half. A weak moment can be several times too large, and even a large one may not be real."], "caution": "Some of these results are doubtful; see the notes after them.", "values": {"magnetic_order": "ferromagnetic", "kind_of_order_is_decided_in_this_method": true, "net_moment_μB_per_formula_unit": 2.57, "magnetisation_T": 0.81, "site_moments_μB": {"Zr": -0.24, "Mn": 2.86, "C1": -0.06}, "spin_polarisation_at_fermi_level_percent": 62, "list_of_orders": [{"order": "parallel spins", "energy_meV_per_magnetic_atom": 0}, {"order": "spins opposed in none of the Mn–Mn pairs at 2.58 Å, none at 3.32 Å, 2/3 at 4.17 Å and 2/3 at 6.20 Å", "energy_meV_per_magnetic_atom": 82}, {"order": "spins opposed in 2/3 of the Mn–Mn pairs at 2.58 Å, none at 3.32 Å, 1/3 at 4.17 Å and 2/3 at 6.20 Å", "energy_meV_per_magnetic_atom": 95}, {"order": "spins opposed in none of the Mn–Mn pairs at 2.58 Å, half at 3.32 Å, none at 4.17 Å and none at 6.20 Å", "energy_meV_per_magnetic_atom": 113}]}, "structure": {"cell": {"a": 6.2, "c": 3.317}, "sites": [["Zr", "3f", 0.4095, 0, 0], ["Mn", "3g", 0.7597, 0, 0.5], ["C", "1a", 0, 0, 0], ["C", "2d", "1/3", "2/3", 0.5]], "relaxed_in": "r²SCAN", "starting_structure": "a guess, made by putting other elements into a known structure and scaling its cell"}, "ground_state": {"method": "r²SCAN", "program": "dft", "energy_above_hull_meV_per_atom": 427}, "notes_on_the_results": {"notes": ["By their coarse meshes of k-points, the list's energies can be several meV off.", "This is the lowest state found from 11 collinear starts. The list's distances and energies, per Mn, are from rougher runs with fewer k-points, on the structure relaxed from parallel spins. The list leaves out further states, from +132 up."]}}